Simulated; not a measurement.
{"property": "nucleation of a metal on a surface: a small cluster, flat against heaped", "metal": "Fe", "atoms": 5, "substrate": "bare wurtzite ZnO(10-10)", "series": ["Fe clusters on bare wurtzite ZnO(10-10), by the number of atoms", "Clusters of 5 atoms on bare wurtzite ZnO(10-10), by the metal", "Clusters of 5 Fe atoms, by the substrate"], "slab": "The slab was cut from the bulk crystal, with 4 bilayers, of which the lowest 2 are held. Its back is bare and relaxed. Its cell has 128 atoms.", "method": "Plane-wave PAW DFT, with a dipole correction, a 2×2 k-mesh shifted off Γ and 0.03 eV of Gaussian smearing, from which the energies are extrapolated to none. r²SCAN+rVV10 (cutoff 570 eV) chose the structures. PBEsol (510 eV) and rev-vdW-DF2 (510 eV) relaxed those again wherever they give a value, with no wider search. All are on r²SCAN+rVV10's lattice. In the DFT code each final energy had a search for lower electronic states with collinear spins, which doesn't try every magnetic order. There is no spin–orbit, zero-point or thermal term, and no vibrations were calculated. The free atom is in each method's lowest state, which needn't be the real atom's.", "search": "The learned potentials PET-MAD-S v1.6.0 and PET-OMat-S v1.0.0 (with D3) and a third one relaxed 470 random, grown and altered starts, and any that split or came within 4.3 Å of its periodic image was dropped. r²SCAN+rVV10 at 450 eV on a 1×1 k-mesh shifted off Γ began to relax 21 of their low structures, and went on with 8, of which 4 had the full settings. A potential also chose some of the relaxations' steps, but every structure here ends on DFT's own forces (at most 0.06 eV/Å, or 0.08 in the other relaxed methods). In PBEsol and rev-vdW-DF2 the lone adatom is a lower one, at another site or spin than the one that is printed, from a separate search for its diffusion in the same cell. The clusters had no such search, so that is left out of the agreement on the binding's sign.", "definitions": "A cluster is heaped if an atom sits on top of others, or stands over 1.2 Å above one and clearly further from the slab, so an upright one counts. Any other is called flat, and can be tilted, puckered or even three-dimensional. Either may be a saddle. One under which a bond of the slab has parted counts apart, as reacted. Reactions, alloying and defects weren't searched for. But for their difference, the energies are of the lower of flat and heaped, and a positive binding is a gain.", "known_errors": "This method missed our own marks against measurements. In r²SCAN+rVV10, dimers' binding on metals had a median error of 47% (0.09 eV; always guessing the measured median gives 34%), too strong in 6 of 14, with the right sign in 10 of 11 changes over 0.1 eV. Lone atoms' binding, nearly all on metals, had a median error of 26% (0.53 eV; always guessing the measured median gives 15%), too strong in 21 of 26, with the right sign in 48 of 62 changes over 0.1 eV. Whether the flat cluster of six is the lower gave the observed wetting in 50 of 59 pairs, and wrongly said 'wets' in 9 and 'does not wet' in 0, while guessing that metals alone are wetted gets 50. No nitride, silica or passivated face was among these. A search of twice the effort from another seed, on 25 random pairs of this sort, ended over 0.1 eV lower for 8 of 129 structures and as much higher for 1 (by at most 1.2 eV, or 11% of that one's binding against free atoms). It found 6 forms that the first hadn't, and missed 3. With a denser mesh (and a metal one layer thicker) or a wider sheet, the binding per atom of 12 clusters of four against free atoms moved by at most 0.09 eV (2%). Heaped less flat moved by at most 0.11 eV (10% of its mean size), but for one case whose new search missed the lowest heap, by 2.0 eV.", "doubts": ["Some of these results are doubtful; see the notes after them."], "energies_eV": {"heaped less flat, for the whole cluster (positive if flat is lower)": {"r²SCAN+rVV10": 0.35, "PBEsol": -0.17, "rev-vdW-DF2": -0.1}, "binding per atom, against lone adatoms": {"r²SCAN+rVV10": 0.7, "PBEsol": 0.89, "rev-vdW-DF2": 0.84}, "binding of the last atom, against a lone adatom": {"r²SCAN+rVV10": 1.13, "PBEsol": 1.54, "rev-vdW-DF2": 1.38}, "energy per atom over the bulk metal": {"r²SCAN+rVV10": 1.56, "PBEsol": 1.74, "rev-vdW-DF2": 1.56}, "binding per atom, against free atoms": {"r²SCAN+rVV10": 3.33, "PBEsol": 3.91, "rev-vdW-DF2": 3.47}, "binding against two clusters, of 3 and 2 atoms": {"r²SCAN+rVV10": 1.73, "PBEsol": 2.17, "rev-vdW-DF2": 1.97}}, "agreement_on_the_sign": {"heaped less flat, for the whole cluster (positive if flat is lower)": "the methods disagree"}, "structures_in_r²SCAN+rVV10": {"surface_cell_ang": [[12.9, 0.0], [0.0, 10.39]], "flat": {"shape": "planar", "raised_atoms": 0, "distances_between_neighbours_ang": [2.25, 2.28, 2.39, 2.39, 2.4, 2.42], "each_atom's_nearest_in_the_slab_ang": ["O 1.88", "Zn 2.67, Zn 2.68", "O 1.93", "O 1.92", "O 1.88"], "heights_over_the_clean_slab's_highest_atom_but_H_ang": [1.82, 2.33, 1.6, 1.62, 1.8], "largest_move_of_a_slab_atom_but_H_ang": 0.57, "bader_charge_e": 1.52, "atoms'_Hirshfeld_moments_muB": [3.5, 3.2, 3.3, 3.4, 3.4], "moment_of_the_cell_muB": 17.9, "highest_filled_and_lowest_empty_level_on_the_mesh_from_the_vacuum_eV": [-3.71, -3.63], "binding_within_the_cluster_lifted_off_and_frozen_eV": 7.99, "binding_of_that_frozen_cluster_to_the_slab_eV": 8.66, "distance_to_its_periodic_image_ang": 6.3, "atoms_from_its_middle_ang": ["Fe 1.13 2.01 -0.01", "Fe -0.01 -0.02 0.49", "Fe 1.14 -1.99 -0.23", "Fe -1.14 -2.04 -0.21", "Fe -1.12 2.04 -0.04"], "nearest_slab_atoms_ang": ["O -1.62 2.20 -1.84", "O 1.63 2.17 -1.82", "O -1.58 -3.04 -1.78", "O 1.61 -3.03 -1.78", "Zn -1.56 0.12 -1.67", "Zn 1.56 0.10 -1.68", "Zn 0.01 -2.31 -2.82", "Zn 0.01 2.73 -2.78", "Zn -3.27 -2.36 -2.69", "Zn 3.29 -2.36 -2.70", "O -0.01 -0.37 -2.86"]}, "heaped": {"shape": "three-dimensional", "raised_atoms": 1, "distances_between_neighbours_ang": [2.27, 2.27, 2.34, 2.35, 2.38, 2.4, 2.64, 2.7, 3.29], "each_atom's_nearest_in_the_slab_ang": ["O 1.98", "O 2.00", "O 2.00", "O 2.00", "Zn 3.87"], "heights_over_the_clean_slab's_highest_atom_but_H_ang": [1.76, 1.89, 1.53, 1.61, 3.21], "largest_move_of_a_slab_atom_but_H_ang": 0.34, "bader_charge_e": 1.33, "atoms'_Hirshfeld_moments_muB": [3.0, 3.3, 2.9, 3.2, 2.8], "moment_of_the_cell_muB": 16.0, "highest_filled_and_lowest_empty_level_on_the_mesh_from_the_vacuum_eV": [-3.85, -3.74], "binding_within_the_cluster_lifted_off_and_frozen_eV": 10.23, "binding_of_that_frozen_cluster_to_the_slab_eV": 6.07, "distance_to_its_periodic_image_ang": 7.7, "atoms_from_its_middle_ang": ["Fe 1.04 1.31 -0.24", "Fe -1.30 1.38 -0.11", "Fe -1.05 -1.22 -0.47", "Fe 1.29 -1.37 -0.39", "Fe 0.02 -0.11 1.21"], "nearest_slab_atoms_ang": ["O 1.62 2.31 -1.84", "O -1.52 -2.61 -1.82", "O 1.70 -2.67 -1.85", "O -1.53 2.35 -1.85", "Zn 1.76 0.32 -2.27", "Zn -1.49 0.40 -2.32", "Zn 0.09 -2.07 -2.93", "O 0.13 -0.15 -3.24", "Zn 0.06 3.02 -2.80", "Zn 3.39 -2.15 -2.85", "Zn -3.20 -2.12 -2.84"]}}, "lone_adatom": {"binding_against_the_free_atom_eV": {"r²SCAN+rVV10": 2.63, "PBEsol": 3.02, "rev-vdW-DF2": 2.63}, "in_r²SCAN+rVV10": {"each_atom's_nearest_in_the_slab_ang": ["O 1.88"], "heights_over_the_clean_slab's_highest_atom_but_H_ang": [1.52], "largest_move_of_a_slab_atom_but_H_ang": 0.51, "bader_charge_e": 0.46, "atoms'_Hirshfeld_moments_muB": [3.8], "moment_of_the_cell_muB": 4.0, "highest_filled_and_lowest_empty_level_on_the_mesh_from_the_vacuum_eV": [-4.9, -3.94]}}, "free_atom's_unpaired_electrons": {"r²SCAN+rVV10": 4.0, "PBEsol": 4.0, "rev-vdW-DF2": 4.0, "HSE06+D3(BJ)": 4.0}, "bulk_metal_cohesive_energy_eV": {"r²SCAN+rVV10": 4.88, "PBEsol": 5.66, "rev-vdW-DF2": 5.03}, "clean_slab_in_r²SCAN+rVV10": {"band_edges_from_the_vacuum_on_a_2x2_mesh_through_Gamma_eV": [-5.91, -4.65]}, "other_runs": "Those of the lone adatom, the clean slab and the other references are in this pair's record of two atoms, and each smaller cluster's in its own.", "notes_on_the_results": {"doubts": ["The lone adatom is only metastable. A separate search found one that stretches or opens a bond of the surface, and is more strongly bound by 0.80 eV in r²SCAN+rVV10 (23% of its binding).", "With 2 and 3 Fe a reacted structure lies lower in r²SCAN+rVV10, so the intact ones that the energies use are only metastable.", "The program questioned the state or energy of the flat cluster of 4 in HSE06+D3(BJ) (dispersion_reference_change, gap_may_close) and the heaped cluster of 4 in HSE06+D3(BJ) (dispersion_reference_change)."]}, "run_times": ["relaxations with a learned potential, and not DFT, 5 runs (133 atoms): 1 to 27 s each on one shared H100.", "search for a cluster's structures on the learned potential PET-MAD-S v1.6.0 (133 atoms): 673 s on 8 vCPUs (AMD EPYC).", "search for a cluster's structures on the learned potential PET-OMat-S v1.0.0 (133 atoms): 767 s on 8 vCPUs (AMD EPYC).", "r²SCAN+rVV10 points of a first look at a cluster, in the DFT code, 9 runs (133 atoms): 13 to 26 s each on one H100.", "r²SCAN+rVV10 points of a first look at a cluster (first steps chosen on PET-MAD-S v1.6.0, corrected to them), in the DFT code, 6 runs (133 atoms): 24 to 35 s each on one H100.", "r²SCAN+rVV10 points of a first look at a cluster (first steps chosen on PET-OMat-S v1.0.0, corrected to them), in the DFT code, 6 runs (133 atoms): 21 to 28 s each on one H100.", "r²SCAN+rVV10 points that relax a cluster (first steps chosen on PET-OMat-S v1.0.0, corrected to them), in the DFT code, 3 runs (133 atoms): 30 to 51 s each on one H100.", "r²SCAN+rVV10 points that relax a cluster, in the DFT code, 4 runs (133 atoms): 10 to 26 s each on one H100.", "r²SCAN+rVV10 points that relax a cluster (first steps chosen on PET-MAD-S v1.6.0, corrected to them), in the DFT code (133 atoms): 64 s on one H100.", "r²SCAN+rVV10 points that relax a cluster, with the search for lower states, in the DFT code, 4 runs (133 atoms): 54 to 75 s each on one H100.", "PBEsol points that relax a cluster, with the search for lower states, in the DFT code, 2 runs (133 atoms): 51 to 60 s each on one H100.", "rev-vdW-DF2 points that relax a cluster, with the search for lower states, in the DFT code, 2 runs (133 atoms): 49 to 55 s each on one H100.", "r²SCAN+rVV10 single points of a cluster lifted off its slab, with the search for lower states, in the DFT code, 2 runs (5 atoms): 21 to 35 s each on one H100."]}